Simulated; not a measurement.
{"series": "Guests in Ta₂N, on the N site", "what_changes": "the guest", "about": "These values are gathered from the members' own records, and the series may have further members that aren't given here. A pair of members is compared in the methods that have both. The methods disagree on it if two put it in opposite orders, each by more than any stated margin, and it's otherwise too close to tell if one is within that margin. Signs are counted likewise. A percentage is null where the mean size is within the margin. Agreement between methods doesn't show that they're right.", "quantities": [{"quantity": "the solution energy from the guest's element, with the replaced atom going to its own pure element, in eV", "methods_and_checks": ["Calculated in the DFT code at 0 K, at r²SCAN's structures, which began from a learned potential's search. The other methods are single points. These solution energies haven't been checked against measurements."], "members": [{"member": "Be", "r²SCAN": 3.88, "PBEsol": 4.12, "RPBE": 3.16, "optB86b-vdW": 4.0}, {"member": "Al", "r²SCAN": 7.26, "PBEsol": 7.55, "RPBE": 6.47, "optB86b-vdW": 7.29}, {"member": "Si", "r²SCAN": 5.15, "PBEsol": 5.29, "RPBE": 4.39, "optB86b-vdW": 5.25}, {"member": "Mn", "r²SCAN": 7.13, "PBEsol": 6.94, "RPBE": 6.01, "optB86b-vdW": 6.71}, {"member": "Fe", "r²SCAN": 6.64, "PBEsol": 6.26, "RPBE": 5.45, "optB86b-vdW": 6.1}, {"member": "Co", "r²SCAN": 5.85, "PBEsol": 5.78, "RPBE": 4.93, "optB86b-vdW": 5.64}, {"member": "Ni", "r²SCAN": 5.49, "PBEsol": 5.64, "RPBE": 4.75, "optB86b-vdW": 5.5}, {"member": "Cu", "r²SCAN": 6.32, "PBEsol": 6.51, "RPBE": 5.62, "optB86b-vdW": 6.38}, {"member": "Zn", "r²SCAN": 6.74, "PBEsol": 6.95, "RPBE": 6.12, "optB86b-vdW": 6.83}, {"member": "Ga", "r²SCAN": 6.45, "PBEsol": 6.67, "RPBE": 5.85, "optB86b-vdW": 6.57}, {"member": "Ge", "r²SCAN": 6.13, "PBEsol": 6.26, "RPBE": 5.47, "optB86b-vdW": 6.19}, {"member": "Ru", "r²SCAN": 7.42, "PBEsol": 7.66, "RPBE": 6.49, "optB86b-vdW": 7.43}, {"member": "Rh", "r²SCAN": 6.91, "PBEsol": 7.14, "RPBE": 6.02, "optB86b-vdW": 6.94}, {"member": "Ag", "r²SCAN": 9.63, "PBEsol": 9.68, "RPBE": 8.74, "optB86b-vdW": 9.51}, {"member": "Cd", "r²SCAN": 10.39, "PBEsol": 10.47, "RPBE": 9.59, "optB86b-vdW": 10.28}, {"member": "In", "r²SCAN": 10.44, "PBEsol": 10.63, "RPBE": 9.75, "optB86b-vdW": 10.45}, {"member": "Sn", "r²SCAN": 10.2, "PBEsol": 10.38, "RPBE": 9.4, "optB86b-vdW": 10.18}, {"member": "Sb", "r²SCAN": 10.06, "PBEsol": 10.16, "RPBE": 9.2, "optB86b-vdW": 10.0}, {"member": "Os", "r²SCAN": 8.12, "PBEsol": 8.36, "RPBE": 7.15, "optB86b-vdW": 8.08}, {"member": "Ir", "r²SCAN": 7.21, "PBEsol": 7.5, "RPBE": 6.29, "optB86b-vdW": 7.24}, {"member": "Pt", "r²SCAN": 7.31, "PBEsol": 7.74, "RPBE": 6.52, "optB86b-vdW": 7.46}, {"member": "Au", "r²SCAN": 8.87, "PBEsol": 9.09, "RPBE": 8.0, "optB86b-vdW": 8.88}, {"member": "Bi", "r²SCAN": 12.25, "PBEsol": 12.2, "RPBE": 11.31, "optB86b-vdW": 12.02}], "agreement": {"margin": 0.05, "PBEsol against r²SCAN": {"on_each_member's_sign": {"agree": 23, "disagree": 0}, "on_each_pair's_order": {"agree": 244, "disagree": 4, "too_close_to_tell": 5}, "mean_difference": 0.136, "mean_absolute_difference_as_percent_of_the_mean_size": 2.6, "mean_absolute_difference_in_changes_between_members_as_percent_of_their_mean_size": 7.8}, "RPBE against r²SCAN": {"on_each_member's_sign": {"agree": 23, "disagree": 0}, "on_each_pair's_order": {"agree": 242, "disagree": 4, "too_close_to_tell": 7}, "mean_difference": -0.833, "mean_absolute_difference_as_percent_of_the_mean_size": 10.9, "mean_absolute_difference_in_changes_between_members_as_percent_of_their_mean_size": 7.2}, "optB86b-vdW against r²SCAN": {"on_each_member's_sign": {"agree": 23, "disagree": 0}, "on_each_pair's_order": {"agree": 244, "disagree": 5, "too_close_to_tell": 4}, "mean_difference": -0.04, "mean_absolute_difference_as_percent_of_the_mean_size": 1.5, "mean_absolute_difference_in_changes_between_members_as_percent_of_their_mean_size": 7.6}}}]}